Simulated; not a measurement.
{"formula": "Ba2NiSb2", "space_group": "C2/m", "property": "Bader charges", "method": {"name": "r²SCAN+rVV10, with Bader's analysis of the density", "program": "our DFT code", "known_error": "In our tests on over 100 crystals, our DFT code's and VASP's mean charges of an element differed by 0.01 e in the median, and by about 0.3 e at most, in perchlorates, where our DFT code's match a calculation with all the electrons."}, "notes": ["Sites are numbered by element in the order of the structure's list, and are given only where an element's atoms differ by 0.05 e or more.", "A Bader charge is not an oxidation state: in a salt it's usually smaller, and in an alloy it also counts how the atoms share the space.", "Our own script averages the atoms' charges, and gives any maximum of the density on a bond between two like atoms of a non-metal or metalloid to those atoms.", "Electrons between the atoms, as in an electride, count as an atom's unless the density has a maximum there.", "The values leave out spin–orbit coupling."], "structure": {"cell": {"a": 12.616, "b": 4.414, "c": 12.167, "beta": 108.21}, "sites": [["Ba", "4i", 0.0845, 0, 0.4004], ["Ba", "4i", 0.3111, 0, 0.8673], ["Ni", "4i", 0.4265, 0, 0.1838], ["Sb", "4i", 0.0449, 0, 0.899], ["Sb", "4i", 0.3478, 0, 0.3472]], "relaxed_in": "r²SCAN+rVV10", "starting_structure": "a guess, made by putting other elements into a known structure and scaling its cell"}, "values": {"mean_charges_e": {"Ba": 1.26, "Ni": -0.42, "Sb": -1.05}, "charges_of_unlike_sites_e": {"Sb1": -0.77, "Sb2": -1.33}, "mean_basin_volumes_Å3": {"Ba": 29.4, "Ni": 20.9, "Sb": 40.6}}, "ground_state": {"method": "r²SCAN+rVV10", "program": "our DFT code", "energy_above_hull_meV_per_atom": 89, "magnetic_order": "none"}, "run_times": {"this_property": ["Our DFT code, r²SCAN+rVV10 single point with Bader charges (10 atoms, 288 k-points): 24 s on 16 vCPUs (AMD EPYC)."]}}